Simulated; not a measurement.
{"formula": "K2AuPO4", "space_group": "P2_1/m", "property": "band gap", "method": {"name": "HSE06, without phonons or spin–orbit coupling, but for the values that name the coupling", "program": "dft", "known_error": "In our tests on 150 semiconductors to which it gave 1 to 4 eV, HSE06 missed the measured gap by 0.3 eV on average, and was up to about 1 eV too narrow in ionic ones."}, "notes": ["The change that spin–orbit coupling makes to the gap is from HSE06 made self-consistent with it.", "In our tests on 16 gaps under 4 eV, HSE06 with the coupling was 0.2 eV narrower than measured on average, and it can be 1 eV narrower in an ionic crystal.", "Coordinates of k are in the reciprocal axes of the conventional cell."], "values": {"band_gap_eV": 3.22, "gap_type": "indirect, but nearly direct", "valence_top_at": "zone-boundary point k = (0, 0, 0.5)", "conduction_bottom_at": "Γ", "least_direct_gap_eV": 3.23, "least_direct_gap_at": "Γ", "band_gap_with_spin_orbit_eV": 3.14, "least_direct_gap_with_spin_orbit_eV": 3.15}, "structure": {"cell": {"a": 6.176, "b": 5.863, "c": 7.507, "beta": 94.5}, "sites": [["K", "2e", 0.1967, 0.25, 0.5473], ["K", "2e", 0.5102, 0.25, 0.1647], ["Au", "2a", 0, 0, 0], ["P", "2e", 0.7159, 0.25, 0.7006], ["O", "2e", 0.519, 0.25, 0.8101], ["O", "2e", 0.6652, 0.25, 0.4998], ["O", "4f", 0.139, 0.532, 0.2535]], "relaxed_in": "r²SCAN", "starting_structure": "a guess, made by putting other elements into another crystal's structure, and relaxing or resizing it with learned potentials"}, "ground_state": {"method": "r²SCAN", "program": "dft", "energy_above_hull_meV_per_atom": 0, "band_gap_eV": 2.35, "band_gap_with_spin_orbit_eV": 2.28, "magnetic_order": "none"}, "run_times": {"this_property": ["HSE06 single point, 2 runs (16 atoms): 15 s (18 k-points) and 43 s (32 k-points) on 16 vCPUs (Intel Xeon).", "HSE06+SOC single point (16 atoms, 18 k-points): 32 s on 16 vCPUs (AMD EPYC).", "Together these used 24 vCPU-minutes."]}}